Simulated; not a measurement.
{"property": "ideal shear strength", "host": "IrAl3", "host_structure": "Na3As-type", "load": "shear on (0 0 0 1) along [-1 2 -1 0]", "series": ["Ideal strengths of Na3As-type IrAl3", "The ideal strength of Na3As-type crystals in shear on (0 0 0 1) along [-1 2 -1 0]"], "definition": "The crystal's (0 0 0 1) planes, whose normal is z, are sheared evenly towards [-1 2 -1 0], which is x, with its atoms and the other five stresses relaxed. The ideal strength is the first peak of the true stress against the engineering strain, along a path that keeps the cell's periodicity and the symmetry that the load leaves. It is an upper bound for a crystal with no defects, and real ones usually fail far below it.", "method": "r²SCAN, PBEsol and RPBE each relaxed the crystal and followed its own path, in VASP 6.6.1 (a patched build), in a cell of 8 atoms with 1,029 k-points and Methfessel–Paxton smearing of 0.2 eV. All values are from plane waves to 600 eV and the PAW datasets Ir_sv_GW and Al. Stresses were corrected for the basis's Pulay stress. An optimiser of ours relaxed whatever the load's symmetry leaves free, until what was left should change the stress by about 1% or 0.02 GPa, though a point, even the peak, can be some 6% high where the crystal is about to give way. The highest point was then nudged, within that symmetry, and relaxed again more tightly. A fall of under 2% or 0.12 GPa isn't counted as a peak. The peak is the highest calculated point, so its strain can be off by half a step, and its stress can be about 2% low. The runs had no spin, and at the highest stress a start from parallel moments found no lower state. r²SCAN's path was tested near its highest stress, and further back if it was unstable there. The test took the phonons by finite displacements (Phonopy), at the 3 wavevectors of a supercell of 24 atoms with 125 k-points, and long waves in every direction from the elastic constants under that stress. It misses instabilities at other wavevectors, and any that has healed by that strain. Wavevectors are in the conventional cell's reciprocal vectors. There is no spin–orbit coupling, zero-point motion or temperature.", "known_errors": "On the cases calculated so far, the main method missed its check against published measurements, most of them taken from abstracts or at second hand: a crystal's lowest limit in shear differed from the stress at an indenter's first pop-in by 38% (1.9 GPa) at the median of 22 crystals, and was the higher in 12, and the order was right in 83% of the pairs whose measurements differ by over 30%. In a sample of cases, a finer k-mesh with less smearing moved most peaks by under 1%, but several metals' by up to 7%. Where a curve pauses, the mesh can also decide whether that pause counts as the first peak, and so change the value severalfold. Single points in a second code, our DFT code, on the same structures gave most peak stresses within 2%, and all over 1 GPa within 6%. A metal's first slope is less certain than its peak. ", "peak_stress_GPa": {"r2SCAN": 11.0, "PBEsol": 9.59, "RPBE": 8.4}, "agreement": "The methods span 2.6 GPa, or 27% of their mean size.", "strain_at_the_peak_percent": {"r2SCAN": 28.0, "PBEsol": 28.0, "RPBE": 28.0}, "how_the_path_ends": {"r2SCAN, PBEsol and RPBE": "The stress passes through a smooth peak."}, "earlier_instability": "In r²SCAN the path becomes unstable at about 19.6% strain and 9.85 GPa, which is 90% of its highest stress, by a long elastic wave that runs along about (0, -1, 0) in x, y and z and moves the atoms along (0.9, 0, 0.5). Beyond that the crystal would leave this path. It may fail there, or turn into a less symmetric form that carries more, which wasn't followed.", "peak_stress_over_modulus_under_this_load_r2SCAN": 0.185, "unstrained_crystal": {"space_group": "P6_3/mmc (194)", "conventional_cell_to_which_the_indices_refer": {"r2SCAN": {"a_ang": 4.267, "c_ang": 7.737, "gamma": 120.0}, "PBEsol": {"a_ang": 4.269, "c_ang": 7.735, "gamma": 120.0}, "RPBE": {"a_ang": 4.319, "c_ang": 7.83, "gamma": 120.0}}, "modulus_under_this_load_from_the_elastic_constants_r2SCAN_GPa": 59, "the_same_from_a_parabola_through_the_path's_first_three_points_r2SCAN_GPa": 60, "structure_r2SCAN": {"cell_ang": [[-2.134, -3.696, 0.0], [4.267, 0.0, 0.0], [0.0, 0.0, 7.737]], "atoms_ang": ["Ir 2.134 -1.232 1.934", "Ir 0.000 -2.464 5.803", "Al 0.000 0.000 1.934", "Al 0.000 0.000 5.803", "Al 2.134 -1.232 4.486", "Al 0.000 -2.464 0.618", "Al 0.000 -2.464 3.251", "Al 2.134 -1.232 7.119"]}}, "path_r2SCAN": {"columns": ["strain_percent", "stress_GPa", "energy_meV_per_atom", "volume_change_percent", "strain_along_z_percent", "the_Ir–Al_bond_that_stretches_most_ang"], "rows": ["0.0 | 0.0 | 0.0 | 0.0 | 0.0 | 2.793", "1.4 | 0.83 | 0.6 | 0.0 | 0.0 | 2.809", "3.5 | 2.07 | 3.4 | 0.1 | 0.0 | 2.834", "7.0 | 4.07 | 13.7 | 0.2 | 0.0 | 2.881", "10.5 | 6.0 | 30.3 | 0.5 | 0.0 | 2.934", "14.0 | 7.88 | 53.2 | 0.8 | 0.0 | 2.991", "17.5 | 9.46 | 81.6 | 1.3 | 0.0 | 3.055", "21.0 | 10.1 | 113.2 | 2.1 | 0.2 | 3.129", "24.5 | 10.5 | 146.2 | 3.0 | 0.6 | 3.206", "28.0 | 11.0 | 180.4 | 3.8 | 0.8 | 3.285", "31.5 | 10.9 | 214.5 | 4.6 | 1.0 | 3.372", "35.0 | 9.68 | 245.2 | 5.4 | 1.0 | 3.473"]}, "tests_of_stability_r2SCAN": {"columns": ["strain_percent", "lowest_phonon", "stiffness_of_the_softest_long_wave_GPa"], "rows": ["17.5 | 1.52 THz at q = (0.667, -0.333, 0) | 20.0", "21.0 | 1.47 THz at q = (0.667, -0.333, 0) | -14.1", "24.5 | 1.12 THz at Γ | -52.2", "28.0 | 0.61i THz at q = (0.667, -0.333, 0) | -255.1"]}, "path_PBEsol_strain_percent_and_stress_GPa": "0.0 0.0; 1.4 0.76; 3.5 1.88; 7.0 3.67; 10.5 5.34; 14.0 6.97; 17.5 8.22; 21.0 8.74; 24.5 9.15; 28.0 9.59; 31.5 9.49; 35.0 8.76", "path_RPBE_strain_percent_and_stress_GPa": "0.0 0.0; 1.4 0.68; 3.5 1.69; 7.0 3.28; 10.5 4.77; 14.0 6.19; 17.5 7.12; 21.0 7.51; 24.5 8.01; 28.0 8.4; 31.5 8.34; 35.0 7.68", "at_the_highest_stress_r2SCAN": {"space_group": "C2/c (15)", "stresses_xx_yy_zz_yz_xz_xy_GPa_tension_positive": [0.0, -0.01, -0.01, 0.0, 11.0, 0.0], "bonds_in_the_cell_with_their_lengths_unstrained_and_here_ang": ["4 Ir–Al: 2.79 to 3.29", "4 Al–Al: 2.79 to 3.27", "2 Al–Al: 2.63 to 2.89", "2 Al–Al: 2.76 to 2.92", "2 Ir–Al: 2.46 to 2.55", "4 Ir–Al: 2.55 to 2.61", "4 Ir–Al: 2.46 to 2.48", "3 more sets", "2 Al–Al: 2.76 to 2.62", "4 Ir–Al: 2.79 to 2.60", "4 Al–Al: 2.79 to 2.59"], "structure": {"cell_ang": [[-2.239, -3.625, 0.0], [4.479, 0.0, 0.0], [2.166, 0.0, 7.798]], "atoms_ang": ["Ir 2.781 -1.090 1.950", "Ir 1.625 -2.535 5.849", "Al 0.542 -0.019 1.950", "Al 1.625 0.019 5.849", "Al 3.416 -1.239 4.474", "Al 0.093 -2.386 0.574", "Al 0.990 -2.386 3.325", "Al 4.312 -1.239 7.224"]}}, "run_times": ["r²SCAN relaxation of the crystal, in VASP (8 atoms): 430 s on 32 vCPUs (AMD EPYC).", "r²SCAN relaxations along the path, in VASP, 2 runs (8 atoms): 1,196 to 1,333 s each on 32 vCPUs (AMD EPYC, Intel Xeon).", "r²SCAN single point at the peak, and a trial of moments, in VASP (8 atoms): 534 s on 32 vCPUs (Intel Xeon).", "r²SCAN phonons and stiffness of the unstrained crystal, in VASP (32 atoms): 3,572 s on 32 vCPUs (AMD EPYC).", "r²SCAN phonons and stiffness of the strained crystal, in VASP, 4 runs (24 atoms): 5,628 to 12,965 s each on 32 vCPUs (AMD EPYC, Intel Xeon).", "PBEsol relaxation of the crystal, in VASP (8 atoms): 64 s on 32 vCPUs (AMD EPYC).", "PBEsol relaxations along the path, in VASP (8 atoms): 1,101 s on 32 vCPUs (AMD EPYC).", "RPBE relaxation of the crystal, in VASP (8 atoms): 75 s on 32 vCPUs (AMD EPYC).", "RPBE relaxations along the path, in VASP (8 atoms): 1,090 s on 32 vCPUs (Intel Xeon)."]}